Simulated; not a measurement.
{"property": "local vibrational modes of a defect", "host": "silicon", "formula": "Si", "defect": "B on a site of Si paired with N on a site of Si", "symbol": "B_Si–N_Si", "charge": "0", "space_group_of_the_host": "Fd-3m", "series": ["Local modes of B on a site of Si paired with another defect, in silicon", "Local modes of B_Si–N_Si in silicon, by charge", "Local modes of B_Si–N_Si(0) across hosts"], "method": "Every value is calculated by DFT, and not measured, in the plane-wave PAW program VASP 6.6.1, and is in the meta-GGA r²SCAN unless it's under another method's name. The cell has 216 sites, on the lattice of r²SCAN in our DFT code, with one mean-value k-point, a cutoff of 500 eV and the PAW files B_GW, N_GW_new and Si. Each run began with a rough one in PBEsol. The form and spin that it starts from were the lowest at this charge in HSE06, in a search of many sites, shapes and spins in our DFT code, on an earlier build, in which this charge is stable for some Fermi levels. That leaves out states whose carrier spreads into the host's bands. Such a search misses a lower form in about 4% of cases. r²SCAN relaxed that start, and moved each light atom (N#2 and B#1) by ±0.02 Å along three axes. The other force constants began as the perfect supercell's in r²SCAN, with guessed springs for new bonds. Those that a local mode needs were then calculated, by further moves along it, until at least 95% of it lay along calculated moves. That analysis is by our own code. To compare methods, r²SCAN, the screened hybrid HSE06 and the GGAs PBEsol and RPBE were each set to relax the defect in a cell of 64 sites with one k-point, and to move it there along the highest of those modes, up to three (only the highest of a degenerate set), allowing for a small change in their shape. All keep that one lattice. Each method's own would change its values. There is no dispersion term, spin–orbit coupling, temperature or zero-point expansion of the lattice.", "lab_check": "For modes of heavier atoms, r²SCAN passed a check against 45 measured lines in semiconductors, with none in an oxide. It found no mode for one. Its harmonic values of the rest were 2.0% off on average and 9% at worst, and its changes between defects in one host were 8% off, with the right sign in 269 of the 270 that were over 3%. HSE06 was about 2% off, and PBEsol and RPBE 3 to 4% too low. Over both H and heavier atoms, 45 isotope shifts were 4.6% off. Most of the measured lines were read in abstracts, reviews and tables, and no mode in a gap of the host's bands was among them.", "known_error": "In four defects in silicon, a 2×2×2 k-mesh changed the local modes in this cell by at most 1.3%. But it changed the two of H beside Pt by 6% and 25%, and H beside Ag didn't converge on it, so a defect with a deep level and a soft bond can be much further off. Harder PAW files at 950 eV changed 115 defects' modes by 0.5% on average and 7% at most. Moving every atom changed three defects' by at most 0.2%. A mode near a band's edge can count as local in one cell and not in another, and one can be missed if it's weakly localised, above all in a gap, or if it lies mostly on a displaced neighbour. Under 1,000 cm⁻¹ HSE06's values, which come from its forces, are now and then rough. ", "definitions": "A local mode here lies outside the perfect crystal's phonon bands (over 1% above their top, or in a gap and 2.5% clear of them), and has at least 30% of its kinetic energy on the light atoms and their neighbours. The defect's other atoms may have modes of their own, which are given apart, and only where they were calculated and lie over 2% above the bands. The point group is that of the atoms within about 3 Å of the defect, to 0.05 Å. Modes that it makes degenerate are given as one, at their mean, since the cell's shape and its k-points can split them, and can lower the point group too. Wavenumbers are harmonic unless they're called anharmonic, and are for each element's commonest isotope. Whether a mode shows in infrared absorption or Raman scattering isn't calculated. A light atom's force constants and own wavenumbers are with every other atom held, along its three principal axes, and aren't lines of a spectrum. Its quartiles are those of the wavenumbers among which its kinetic energy along that axis is shared once all atoms move. Inside the host's bands these are rough, since they rest mostly on the perfect crystal's force constants, and are no sharp lines. A small v is a vacancy.", "structure_in_r²SCAN": {"shape": "One B lies 0.59 Å from a 4-fold site of Si, with 3 Si at 2.03 Å. One N lies 0.54 Å from a 4-fold site of Si, with 3 Si at 1.84 to 1.85 Å. Those two atoms are 3.49 Å apart.", "point_group": "C3v", "atoms_Å": {"B#1": "0.000 0.000 0.000", "N#2": "2.011 -2.015 -2.014", "Si#3": "2.915 -2.916 -0.684", "Si#4": "0.683 -2.919 -2.918", "Si#5": "2.914 -0.683 -2.916", "Si#6": "-0.947 0.943 -1.529", "Si#7": "1.527 0.946 0.947", "Si#8": "-0.946 -1.529 0.944"}, "largest_force_left_eV/Å": 0.003}, "electrons_in_r²SCAN": {"net_spin_μB": 0, "least_gap_within_one_spin_at_the_k_point_eV": 0.8, "energies_of_other_net_spins_above_it_unrelaxed_with_64_sites_and_one_k_point_eV": {"2 μB": 0.76}}, "top_of_the_host's_phonon_bands_in_r²SCAN": "519 cm⁻¹, from the force constants of a perfect cell of 216 sites.", "local_modes": [{"r²SCAN_wavenumber_cm⁻¹": 698, "degeneracy": 2, "split_in_this_cell_into_cm⁻¹": [699, 697], "lies": "34% above the host's phonon bands", "shares_of_its_kinetic_energy": {"B#1": 0.78, "Si#6": 0.07, "Si#7": 0.07, "Si#8": 0.07}, "isotopes_in_r²SCAN": [{"change": "¹⁰B in place of ¹¹B at B#1", "wavenumber_cm⁻¹": 725, "shift_cm⁻¹": 26.7}], "by_method_with_64_sites_and_one_k_point_cm⁻¹": {"r²SCAN": 697, "HSE06": 704, "PBEsol": 703, "RPBE": 702}, "methods'_range_as_%_of_their_mean": 0.9}, {"r²SCAN_wavenumber_cm⁻¹": 660, "degeneracy": 2, "split_in_this_cell_into_cm⁻¹": [663, 657], "lies": "27% above the host's phonon bands", "shares_of_its_kinetic_energy": {"N#2": 0.79, "Si#3": 0.07, "Si#5": 0.07, "Si#4": 0.07}, "isotopes_in_r²SCAN": [{"change": "¹⁵N in place of ¹⁴N at N#2", "wavenumber_cm⁻¹": 642, "shift_cm⁻¹": -17.4}], "by_method_with_64_sites_and_one_k_point_cm⁻¹": {"r²SCAN": 655, "HSE06": 668, "PBEsol": 660, "RPBE": 641}, "methods'_range_as_%_of_their_mean": 4.1}], "light_atoms_in_r²SCAN": [{"atom": "N#2", "neighbours_Å": {"Si#3": 1.843, "Si#4": 1.843, "Si#5": 1.845}, "principal_axes": [{"axis": "0.72 0.03 0.69", "force_constant_eV/Å²": 18.6, "own_wavenumber_cm⁻¹": 601, "quartiles_cm⁻¹": [660, 660, 660]}, {"axis": "-0.38 -0.82 0.44", "force_constant_eV/Å²": 18.3, "own_wavenumber_cm⁻¹": 596, "quartiles_cm⁻¹": [660, 660, 660]}, {"axis": "-0.58 0.58 0.58", "force_constant_eV/Å²": 5.76, "own_wavenumber_cm⁻¹": 334, "quartiles_cm⁻¹": [270, 330, 400]}]}, {"atom": "B#1", "neighbours_Å": {"Si#6": 2.03, "Si#7": 2.031, "Si#8": 2.031}, "principal_axes": [{"axis": "0.70 -0.02 0.72", "force_constant_eV/Å²": 16.1, "own_wavenumber_cm⁻¹": 631, "quartiles_cm⁻¹": [700, 700, 700]}, {"axis": "-0.43 -0.82 0.39", "force_constant_eV/Å²": 16.0, "own_wavenumber_cm⁻¹": 629, "quartiles_cm⁻¹": [700, 700, 700]}, {"axis": "-0.58 0.58 0.58", "force_constant_eV/Å²": 5.48, "own_wavenumber_cm⁻¹": 368, "quartiles_cm⁻¹": [330, 380, 400]}]}], "bonds_by_method_with_64_sites_and_one_k_point_Å": {"mean from N#2 to Si#3, Si#4 and Si#5": {"r²SCAN": 1.853, "HSE06": 1.849, "PBEsol": 1.849, "RPBE": 1.861}, "mean from B#1 to Si#6, Si#7 and Si#8": {"r²SCAN": 2.037, "HSE06": 2.041, "PBEsol": 2.024, "RPBE": 2.032}}, "host_crystal": {"primitive_cell_Å": ["0.0000 2.7221 -2.7221", "-2.7221 -2.7221 0.0000", "0.0000 2.7221 2.7221"], "supercell_matrices": {"216 sites": [[-3, -6, -3], [-3, 0, 3], [-3, 0, -3]], "64 sites": [[-2, -4, -2], [-2, 0, 2], [-2, 0, -2]]}}, "run_times": ["r²SCAN relaxation, force constants and local modes, in VASP, in the main cell (216 atoms): 5,244 s on 32 vCPUs (AMD EPYC).", "r²SCAN relaxation and displacements, in VASP, in the small cell (64 atoms): 313 s on 16 vCPUs (AMD EPYC).", "HSE06 relaxation and displacements, in VASP, in the small cell (64 atoms): 708 s on 16 vCPUs (Intel Xeon).", "PBEsol relaxation and displacements, in VASP, in the small cell (64 atoms): 174 s on 16 vCPUs (AMD EPYC).", "RPBE relaxation and displacements, in VASP, in the small cell (64 atoms): 107 s on 16 vCPUs (Intel Xeon).", "r²SCAN single point at another spin, in VASP, in the small cell (64 atoms): 76 s on 16 vCPUs (AMD EPYC)."]}